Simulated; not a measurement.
{"series": "Ordered monolayers: R = dodecyl; bare monoclinic ZrO₂(001); 3.73 molecules per nm²", "what_changes": "the head", "about": "These values are gathered from the members' own records, and the series may have further members that aren't given here. A pair of members is compared in the methods that have both. The methods disagree on it if two put it in opposite orders, each by more than any stated margin, and it's otherwise too close to tell if one is within that margin. Signs are counted likewise. A percentage is null where the mean size is within the margin. Agreement between methods doesn't show that they're right.", "quantities": [{"quantity": "the energy of the equation, per molecule, in eV", "methods_and_checks": ["Plane-wave PAW DFT in VASP 6.6.1, at 0 K with no vibrations. rev-vdW-DF2 relaxed the structures, and r²SCAN+rVV10, optB88-vdW and BEEF-vdW are single points on those. These calculations missed our marks against measured monolayers, as their changes of work function are off by 69 to 87%, mostly too negative, and their energies are unchecked. A second, harder search of 55 random layers found a packing over 0.1 eV lower for 3 of them, by up to 0.3 eV (16%). It moved their changes of work function, which depend strongly on the packing, by about 0.14 eV (12%) on average, and by up to 1.6 eV."], "members": [{"member": "R–COOH → RCOO* + H*", "note": "One of the face's O has moved by 0.8 Å under the layer, and the values include that change of the face.", "rev-vdW-DF2": -3.11, "r²SCAN+rVV10": -3.37, "optB88-vdW": -3.67, "BEEF-vdW": -2.33}, {"member": "R–NH₂ → RNH₂*", "rev-vdW-DF2": -2.32, "r²SCAN+rVV10": -2.42, "optB88-vdW": -2.83, "BEEF-vdW": -1.86}, {"member": "R–OH → RO* + H*", "rev-vdW-DF2": -2.82, "r²SCAN+rVV10": -3.03, "optB88-vdW": -3.31, "BEEF-vdW": -2.15}, {"member": "R–PO(OH)₂ → RPO₃H* + H*", "note": "One of the face's O has moved by 0.8 Å under the layer, and the values include that change of the face.", "rev-vdW-DF2": -4.1, "r²SCAN+rVV10": -4.44, "optB88-vdW": -4.68, "BEEF-vdW": -3.19}, {"member": "R–SO₃H → RSO₃* + H*", "rev-vdW-DF2": -3.61, "r²SCAN+rVV10": -3.91, "optB88-vdW": -4.21, "BEEF-vdW": -2.84}], "agreement": {"margin": 0.1, "all methods": {"on_each_member's_sign": {"agree": 5, "disagree": 0}, "on_each_pair's_order": {"agree": 10, "disagree": 0}}, "r²SCAN+rVV10 against rev-vdW-DF2": {"on_each_member's_sign": {"agree": 5, "disagree": 0}, "on_each_pair's_order": {"agree": 10, "disagree": 0}, "mean_difference": -0.242, "mean_absolute_difference_as_percent_of_the_mean_size": 7.6, "mean_absolute_difference_in_changes_between_members_as_percent_of_their_mean_size": 13.1}, "optB88-vdW against rev-vdW-DF2": {"on_each_member's_sign": {"agree": 5, "disagree": 0}, "on_each_pair's_order": {"agree": 10, "disagree": 0}, "mean_difference": -0.548, "mean_absolute_difference_as_percent_of_the_mean_size": 17.2, "mean_absolute_difference_in_changes_between_members_as_percent_of_their_mean_size": 6.7}, "BEEF-vdW against rev-vdW-DF2": {"on_each_member's_sign": {"agree": 5, "disagree": 0}, "on_each_pair's_order": {"agree": 10, "disagree": 0}, "mean_difference": 0.718, "mean_absolute_difference_as_percent_of_the_mean_size": 22.5, "mean_absolute_difference_in_changes_between_members_as_percent_of_their_mean_size": 23.2}}}, {"quantity": "the change of work function, in eV", "methods_and_checks": ["Plane-wave PAW DFT in VASP 6.6.1, at 0 K with no vibrations. rev-vdW-DF2 relaxed the structures, and r²SCAN+rVV10, optB88-vdW and BEEF-vdW are single points on those. These calculations missed our marks against measured monolayers, as their changes of work function are off by 69 to 87%, mostly too negative, and their energies are unchecked. A second, harder search of 55 random layers found a packing over 0.1 eV lower for 3 of them, by up to 0.3 eV (16%). It moved their changes of work function, which depend strongly on the packing, by about 0.14 eV (12%) on average, and by up to 1.6 eV."], "members": [{"member": "R–COOH → RCOO* + H*", "note": "One of the face's O has moved by 0.8 Å under the layer, and the values include that change of the face.", "rev-vdW-DF2": -1.82, "r²SCAN+rVV10": -1.88, "optB88-vdW": -1.83, "BEEF-vdW": -1.77}, {"member": "R–NH₂ → RNH₂*", "rev-vdW-DF2": -2.66, "r²SCAN+rVV10": -2.71, "optB88-vdW": -2.67, "BEEF-vdW": -2.67}, {"member": "R–OH → RO* + H*", "rev-vdW-DF2": -1.51, "r²SCAN+rVV10": -1.51, "optB88-vdW": -1.52, "BEEF-vdW": -1.46}, {"member": "R–PO(OH)₂ → RPO₃H* + H*", "note": "One of the face's O has moved by 0.8 Å under the layer, and the values include that change of the face.", "rev-vdW-DF2": -1.62, "r²SCAN+rVV10": -1.64, "optB88-vdW": -1.63, "BEEF-vdW": -1.57}, {"member": "R–SO₃H → RSO₃* + H*", "rev-vdW-DF2": -1.3, "r²SCAN+rVV10": -1.32, "optB88-vdW": -1.31, "BEEF-vdW": -1.23}], "agreement": {"margin": 0.3, "all methods": {"on_each_member's_sign": {"agree": 5, "disagree": 0}, "on_each_pair's_order": {"agree": 7, "disagree": 0, "too_close_to_tell": 3}}, "r²SCAN+rVV10 against rev-vdW-DF2": {"on_each_member's_sign": {"agree": 5, "disagree": 0}, "on_each_pair's_order": {"agree": 7, "disagree": 0, "too_close_to_tell": 3}, "mean_difference": -0.03, "mean_absolute_difference_as_percent_of_the_mean_size": 1.7, "mean_absolute_difference_in_changes_between_members_as_percent_of_their_mean_size": 5.0}, "optB88-vdW against rev-vdW-DF2": {"on_each_member's_sign": {"agree": 5, "disagree": 0}, "on_each_pair's_order": {"agree": 7, "disagree": 0, "too_close_to_tell": 3}, "mean_difference": -0.01, "mean_absolute_difference_as_percent_of_the_mean_size": 0.6, "mean_absolute_difference_in_changes_between_members_as_percent_of_their_mean_size": 0.0}, "BEEF-vdW against rev-vdW-DF2": {"on_each_member's_sign": {"agree": 5, "disagree": 0}, "on_each_pair's_order": {"agree": 7, "disagree": 0, "too_close_to_tell": 3}, "mean_difference": 0.042, "mean_absolute_difference_as_percent_of_the_mean_size": 2.6, "mean_absolute_difference_in_changes_between_members_as_percent_of_their_mean_size": 5.3}}}]}